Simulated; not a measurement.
{"formula": "AgP10", "space_group": "P-1", "property": "Bader charges", "method": {"name": "r²SCAN+rVV10, with Bader's analysis of the density", "program": "our DFT code", "known_error": "In our tests on over 100 crystals, our DFT code's and VASP's mean charges of an element differed by 0.01 e in the median, and by about 0.3 e at most, in perchlorates, where our DFT code's match a calculation with all the electrons."}, "notes": ["Sites are numbered by element in the order of the structure's list, and are given only where an element's atoms differ by 0.05 e or more.", "A Bader charge is not an oxidation state: in a salt it's usually smaller, and in an alloy it also counts how the atoms share the space.", "Our own script averages the atoms' charges, and gives any maximum of the density on a bond between two like atoms of a non-metal or metalloid to those atoms.", "The remaining notes are on the crystal's structure and ground state.", "The gap in r²SCAN+rVV10 is typically 20 to 30% too narrow, by our tests."], "values": {"mean_charges_e": {"Ag": 0.21, "P": -0.02}, "charges_of_unlike_sites_e": {"P1": 0.0, "P2": 0.03, "P3": -0.04, "P4": -0.06, "P5": 0.01, "P6": 0.0, "P7": 0.0, "P8": 0.0, "P9": 0.04, "P10": -0.07, "P11": -0.07, "P12": -0.12, "P13": -0.02, "P14": -0.01, "P15": 0.0, "P16": 0.02, "P17": -0.01, "P18": -0.04, "P19": 0.0, "P20": -0.06}, "mean_basin_volumes_Å3": {"Ag": 22.2, "P": 21.7}}, "structure": {"cell": {"a": 7.45, "b": 11.7, "c": 12.007, "alpha": 67.09, "beta": 83.94, "gamma": 84.68}, "sites": [["Ag", "2i", 0.2275, 0.1263, 0.4631], ["Ag", "2i", 0.2226, 0.8252, 0.7658], ["P", "2i", 0.0644, 0.3094, 0.9142], ["P", "2i", 0.0625, 0.5402, 0.686], ["P", "2i", 0.0729, 0.8213, 0.4548], ["P", "2i", 0.0796, 0.0905, 0.1885], ["P", "2i", 0.1712, 0.8885, 0.2583], ["P", "2i", 0.1759, 0.6246, 0.497], ["P", "2i", 0.1811, 0.1189, -0.0008], ["P", "2i", 0.1919, 0.3515, 0.7296], ["P", "2i", 0.2227, 0.4265, 0.9752], ["P", "2i", 0.2304, 0.5996, 0.7952], ["P", "2i", 0.2482, 0.2005, 0.2389], ["P", "2i", 0.2459, 0.896, 0.5387], ["P", "2i", 0.4679, 0.9012, 0.2655], ["P", "2i", 0.4712, 0.6367, 0.5131], ["P", "2i", 0.4781, 0.1425, 0.006], ["P", "2i", 0.4974, 0.4269, 0.2912], ["P", "2i", 0.5021, 0.6556, 0.0583], ["P", "2i", 0.5042, 0.1617, 0.5359], ["P", "2i", 0.4915, 0.3743, 0.7497], ["P", "2i", 0.5055, 0.893, 0.8004]], "relaxed_in": "r²SCAN+rVV10", "starting_structure": "a guess, made by putting other elements into another crystal's structure, and relaxing or resizing it with learned potentials"}, "ground_state": {"method": "r²SCAN+rVV10", "program": "our DFT code", "energy_above_hull_meV_per_atom": 4, "magnetic_order": "none"}, "run_times": {"this_property": ["Our DFT code, r²SCAN+rVV10 single point with Bader charges (44 atoms, 45 k-points): 56 s on 16 vCPUs (AMD EPYC)."]}}